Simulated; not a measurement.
{"series": "Fe clusters on bare TiN(100)", "what_changes": "the number of atoms", "about": "These values are gathered from the members' own records, and the series may have further members that aren't given here. A pair of members is compared in the methods that have both. The methods disagree on it if two put it in opposite orders, each by more than any stated margin, and it's otherwise too close to tell if one is within that margin. Signs are counted likewise. A percentage is null where the mean size is within the margin. Agreement between methods doesn't show that they're right.", "quantities": [{"quantity": "binding of the last atom, against a lone adatom, in eV", "methods_and_checks": ["Slab DFT in our DFT code, on the lowest flat and heaped clusters that a search with learned potentials and DFT found. Each semilocal method relaxed those, and any hybrid's or VASP's values are single points. A positive binding is a gain. One that breaks or much stretches a bond of the slab counts as reacted, and is used only where no other was found, or where most clusters react. A cluster is heaped if an atom sits on top of others, or stands over 1.2 Å above one and clearly further from the slab, so an upright one counts. Any other is called flat, and can be tilted, puckered or even three-dimensional. Either may be a saddle. This method missed our own marks against measurements. In r²SCAN+rVV10, dimers' binding on metals had a median error of 47% (0.09 eV; always guessing the measured median gives 34%), too strong in 6 of 14, with the right sign in 10 of 11 changes over 0.1 eV. Lone atoms' binding, nearly all on metals, had a median error of 26% (0.53 eV; always guessing the measured median gives 15%), too strong in 21 of 26, with the right sign in 48 of 62 changes over 0.1 eV. Whether the flat cluster of six is the lower gave the observed wetting in 50 of 59 pairs, and wrongly said 'wets' in 9 and 'does not wet' in 0, while guessing that metals alone are wetted gets 50. No nitride, silica or passivated face was among these. The search can miss a form's lowest cluster, and the slab, its mesh or a sheet's cell can be too small. A search of twice the effort from another seed, on 25 random pairs whose surface mostly stays intact, ended over 0.1 eV lower for 8 of 129 structures and as much higher for 1 (by at most 1.2 eV, or 11% of that one's binding against free atoms). It found 6 forms that the first hadn't, and missed 3. With a denser mesh (and a metal one layer thicker) or a wider sheet, the binding per atom of 12 clusters of four against free atoms moved by at most 0.09 eV (2%). Heaped less flat moved by at most 0.11 eV (10% of its mean size), but for one case whose new search missed the lowest heap, by 2.0 eV."], "members": [{"member": "2 atoms", "r²SCAN+rVV10": 0.58, "RPBE": 1.06}, {"member": "3 atoms", "r²SCAN+rVV10": 0.87, "RPBE": 1.07}, {"member": "4 atoms", "r²SCAN+rVV10": 1.78, "RPBE": 1.66}, {"member": "5 atoms", "r²SCAN+rVV10": 1.3, "RPBE": 1.76}, {"member": "6 atoms", "r²SCAN+rVV10": 0.96, "RPBE": 1.33}], "agreement": {"margin": 0.05, "RPBE against r²SCAN+rVV10": {"on_each_member's_sign": {"agree": 5, "disagree": 0}, "on_each_pair's_order": {"agree": 8, "disagree": 1, "too_close_to_tell": 1}, "mean_difference": 0.278, "mean_absolute_difference_as_percent_of_the_mean_size": 29.7, "mean_absolute_difference_in_changes_between_members_as_percent_of_their_mean_size": 51.6}}}, {"quantity": "energy per atom over the bulk metal, in eV", "methods_and_checks": ["Slab DFT in our DFT code, on the lowest flat and heaped clusters that a search with learned potentials and DFT found. Each semilocal method relaxed those, and any hybrid's or VASP's values are single points. A positive binding is a gain. One that breaks or much stretches a bond of the slab counts as reacted, and is used only where no other was found, or where most clusters react. A cluster is heaped if an atom sits on top of others, or stands over 1.2 Å above one and clearly further from the slab, so an upright one counts. Any other is called flat, and can be tilted, puckered or even three-dimensional. Either may be a saddle. This method missed our own marks against measurements. In r²SCAN+rVV10, dimers' binding on metals had a median error of 47% (0.09 eV; always guessing the measured median gives 34%), too strong in 6 of 14, with the right sign in 10 of 11 changes over 0.1 eV. Lone atoms' binding, nearly all on metals, had a median error of 26% (0.53 eV; always guessing the measured median gives 15%), too strong in 21 of 26, with the right sign in 48 of 62 changes over 0.1 eV. Whether the flat cluster of six is the lower gave the observed wetting in 50 of 59 pairs, and wrongly said 'wets' in 9 and 'does not wet' in 0, while guessing that metals alone are wetted gets 50. No nitride, silica or passivated face was among these. The search can miss a form's lowest cluster, and the slab, its mesh or a sheet's cell can be too small. A search of twice the effort from another seed, on 25 random pairs whose surface mostly stays intact, ended over 0.1 eV lower for 8 of 129 structures and as much higher for 1 (by at most 1.2 eV, or 11% of that one's binding against free atoms). It found 6 forms that the first hadn't, and missed 3. With a denser mesh (and a metal one layer thicker) or a wider sheet, the binding per atom of 12 clusters of four against free atoms moved by at most 0.09 eV (2%). Heaped less flat moved by at most 0.11 eV (10% of its mean size), but for one case whose new search missed the lowest heap, by 2.0 eV."], "members": [{"member": "2 atoms", "r²SCAN+rVV10": 2.01, "RPBE": 1.88}, {"member": "3 atoms", "r²SCAN+rVV10": 1.81, "RPBE": 1.7}, {"member": "4 atoms", "r²SCAN+rVV10": 1.49, "RPBE": 1.47}, {"member": "5 atoms", "r²SCAN+rVV10": 1.39, "RPBE": 1.31}, {"member": "6 atoms", "r²SCAN+rVV10": 1.38, "RPBE": 1.27}], "agreement": {"margin": 0.04, "RPBE against r²SCAN+rVV10": {"on_each_member's_sign": {"agree": 5, "disagree": 0}, "on_each_pair's_order": {"agree": 9, "disagree": 0, "too_close_to_tell": 1}, "mean_difference": -0.09, "mean_absolute_difference_as_percent_of_the_mean_size": 5.6, "mean_absolute_difference_in_changes_between_members_as_percent_of_their_mean_size": 14.9}}}, {"quantity": "heaped less flat, for the whole cluster (positive if flat is lower), in eV", "methods_and_checks": ["Slab DFT in our DFT code, on the lowest flat and heaped clusters that a search with learned potentials and DFT found. Each semilocal method relaxed those, and any hybrid's or VASP's values are single points. A positive binding is a gain. One that breaks or much stretches a bond of the slab counts as reacted, and is used only where no other was found, or where most clusters react. A cluster is heaped if an atom sits on top of others, or stands over 1.2 Å above one and clearly further from the slab, so an upright one counts. Any other is called flat, and can be tilted, puckered or even three-dimensional. Either may be a saddle. This method missed our own marks against measurements. In r²SCAN+rVV10, dimers' binding on metals had a median error of 47% (0.09 eV; always guessing the measured median gives 34%), too strong in 6 of 14, with the right sign in 10 of 11 changes over 0.1 eV. Lone atoms' binding, nearly all on metals, had a median error of 26% (0.53 eV; always guessing the measured median gives 15%), too strong in 21 of 26, with the right sign in 48 of 62 changes over 0.1 eV. Whether the flat cluster of six is the lower gave the observed wetting in 50 of 59 pairs, and wrongly said 'wets' in 9 and 'does not wet' in 0, while guessing that metals alone are wetted gets 50. No nitride, silica or passivated face was among these. The search can miss a form's lowest cluster, and the slab, its mesh or a sheet's cell can be too small. A search of twice the effort from another seed, on 25 random pairs whose surface mostly stays intact, ended over 0.1 eV lower for 8 of 129 structures and as much higher for 1 (by at most 1.2 eV, or 11% of that one's binding against free atoms). It found 6 forms that the first hadn't, and missed 3. With a denser mesh (and a metal one layer thicker) or a wider sheet, the binding per atom of 12 clusters of four against free atoms moved by at most 0.09 eV (2%). Heaped less flat moved by at most 0.11 eV (10% of its mean size), but for one case whose new search missed the lowest heap, by 2.0 eV."], "members": [{"member": "4 atoms", "r²SCAN+rVV10": 1.33, "RPBE": 0.53}, {"member": "5 atoms", "r²SCAN+rVV10": -0.57, "RPBE": -0.8}, {"member": "6 atoms", "r²SCAN+rVV10": -0.22, "RPBE": -0.75}], "agreement": {"margin": 0.05, "RPBE against r²SCAN+rVV10": {"on_each_member's_sign": {"agree": 3, "disagree": 0}, "on_each_pair's_order": {"agree": 2, "disagree": 0, "too_close_to_tell": 1}, "mean_difference": -0.52, "mean_absolute_difference_as_percent_of_the_mean_size": 73.6, "mean_absolute_difference_in_changes_between_members_as_percent_of_their_mean_size": 30.0}}}]}